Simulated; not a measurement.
{"material": "Cmcm TiSi₂(001) on Cmcm TlI(111)", "family": "metals on semiconductors and insulators", "design": {"substrate": "TlI", "film": "TiSi2 Cmcm", "fit": 1}, "method": "One abrupt interface between two stoichiometric slabs in vacuum, at 0 K, with the film strained to the substrate. Indices are on the axes of each space group's standard setting. Each crystal was relaxed beforehand in r²SCAN+rVV10 in VASP. The learned potential PET-MAD ranked its faces and endings, and with D3 chose the arrangement, and but for magnetic metals and some other magnets set the film's thinning and inner displacements and each slab's far face, which DFT holds as they are. r²SCAN+rVV10 in our DFT code (PAW, 480 eV, dipole correction) relaxed up to 6 Å on each side of the interface, and the same atoms of each slab alone, for up to three pairs of endings. The values are those of the pair with the highest work of separation less the cost of its two cuts, which is the potential's less what the bare slabs gain in DFT. Band edges are those of the unstrained bulk crystals in HSE06, plus any spin–orbit shift, lined up by the atoms' potentials in each slab's middle, and followed to the interface along any field there. The spin–orbit shifts of TlI are HSE06's own, on that build. They're how far the whole zone's edges move, against the mean potential, when the coupling is turned on.", "check_against_measurements": {"summary": "The barriers were compared with published measurements on 249 pairs, whatever face was measured and with a pair's two barriers related by its measured gap, and were 0.45 eV off for electrons and 0.53 for holes (root mean square), with the largest misses on wide gaps. Their differences between two substrates under one metal beat predicting none, though for electrons only narrowly without the gaps of over 5 eV, but those between two metals on one substrate didn't: they were 0.44 eV off against 0.38, though 70% of those measured at 0.2 eV or more had the right sign. The works were compared with those of 62 pairs, mostly from liquid drops on ceramics or glass and then raised by 28% (the median by which the solid metals' calculated surface energies exceed their liquids' measured surface tensions), and were 0.76 J/m² too high on average, most of all on nitrides, SiC and diamond, and their differences were worse than predicting none (1.04 against 0.54 J/m²). The dipole is unchecked. Where two metals' barriers were calculated to differ by 0.65 eV or more, the measured difference was typically a third of that, so a ranking of metals is the calculation's, and may not hold in real contacts. The 25 electron barriers that were calculated at 0.6 eV or less, with 1.5 eV or more for holes, were 0.5 eV too low on average. About a fifth of the library was added after this comparison: most of its magnets, ordered alloys and semimetals, every crystal of over 24 atoms, and those with Pr, Nd or a noble gas. Eleven electron barriers with those metals, seven of them Cr's, were then 0.77 eV off, or 0.43 without Cr on BN, which was 2.2 eV too low. Three more were stopped unfinished.", "properties": {"electron barrier": {"bar": "missed, with an error in a change of substrate of 0.63 eV, against a bar of 0.40 and 1.31 for predicting no change", "least_change_taken_as_resolved": "0.65 eV"}, "hole barrier": {"bar": "missed, with an error in a change of substrate of 0.80 eV, against a bar of 0.40 and 1.71 for predicting no change", "least_change_taken_as_resolved": "0.8 eV"}}, "failed": {"a barrier's change between two metals on one substrate": "an error of 0.44 eV, against a bar of 0.40 and 0.38 for predicting no change", "work of separation": "an error in a change of 1.04 J/m², against a bar of 0.45 and 0.54 for predicting no change"}}, "known_limit": "Against measurements of liquid metals on crystals with a gap, this method's works of separation did worse than predicting no change. They are those of ideal, clean faces, and can be many times the measured ones, above all on diamond, SiC and nitrides. Our DFT code often warns that a k-mesh, which is shifted off Γ, lacks the crystal's symmetry. For 107 bulk crystals with that warning, the HSE06 gaps were within 0.1 eV of VASP's. Its effect on the slabs is untested.", "warnings": ["Nothing tests how far the two crystals would react in time, or whether this interface could be grown. Other faces, endings or oxygen contents can give very different values."], "caution": "Some of these results are doubtful; see the notes after them.", "substrate": {"formula": "TlI", "space_group": "Cmcm", "lattice_lengths_A": [4.593, 12.852, 5.215], "face": "(111)", "cells_in_the_ending": 1, "outer_planes_before_relaxing": "TlI, TlI at 0.9 Å", "on_the_relaxed_bare_face": "each element's outermost atom lies at a depth of 0.0 Å for I and 0.0 Å for Tl", "hse06_gap_eV": 2.14, "r2scan_rvv10_gap_without_spin_orbit_coupling_eV": 2.4, "spin_orbit_coupling_included": true, "bare_ionisation_energy_eV": 5.61, "bare_electron_affinity_eV": 3.47}, "film": {"formula": "TiSi2", "space_group": "Cmcm", "lattice_lengths_A": [3.522, 13.501, 3.563], "face": "(001)", "cells_in_the_ending": 1, "outer_planes_before_relaxing": "TiSi₂, TiSi₂ at 1.8 Å", "on_the_relaxed_bare_face": "each element's outermost atom lies at a depth of 0.0 Å for Si and 0.2 Å for Ti", "note": "The lattice lengths are the unstrained crystal's, and the bare levels the strained film's.", "bare_work_function_eV": 4.49}, "fit": "2 cells of TiSi₂(001) on 1 of TlI(111), with [110] along [1-10], in 46.2 Å² and 66 atoms; the film is strained by +0.2% and −3.0% in the plane and +0.8% along its normal", "values": {"electron_barrier_eV": 0.78, "hole_barrier_eV": 1.36, "work_of_separation_J_per_m2": 0.63, "shortest_distance_across_A": 2.86, "interface_dipole_eV": 0.24}, "standard_errors": {}, "definitions": {"electron_barrier_eV": "The substrate's conduction edge less the Fermi level.", "hole_barrier_eV": "The Fermi level less the substrate's valence edge.", "work_of_separation_J_per_m2": "The energy to part the interface into two relaxed slabs, with the film still strained.", "shortest_distance_across_A": "The shortest distance between an atom of the substrate and one of the film.", "interface_dipole_eV": "How far joining raises the film's levels against the substrate's, from where a common vacuum level puts them."}, "search": ["the learned potential PET-MAD, with D3's dispersion, relaxed 32 placings, and has a work of separation of 0.70 J/m² for this one", "TlI ends, before relaxing and in one cell of its face, in TlI, TlI at 0.9 Å", "TiSi₂ ends, before relaxing and in one cell of its face, in TiSi₂, TiSi₂ at 1.8 Å"], "other_endings": [], "bonding": "shortest distance across 2.86 Å (Ti–I, the film's atom first); contacts within 1.17 times their covalent radii and 0.7 Å of both atoms' shortest: Ti–I 2.2 per nm² at 2.86 Å, Ti–Tl 2.2 per nm² at 3.00 Å", "structure": {"cell_A": [[6.824, 0.0, 0.0], [1.545, 6.775, 0.0], [0.0, 0.0, 44.8]], "symbols": "Tl I I Tl Tl I I Tl Tl I I Tl Tl I I Tl Tl I I Tl Tl I I Tl Ti Si Si Ti Si Si Ti Si Si Ti Si Si Ti Si Si Ti Si Si Ti Si Si Ti Si Si Ti Si Si Ti Si Si Ti Si Si Ti Si Si Ti Si Si Ti Si Si", "substrate_atoms": 24, "positions_from_the_learned_potential_A": [[0.98, 1.02, 7.02], [1.37, 4.44, 6.98], [4.62, 1.63, 7.76], [5.12, 5.06, 7.87], [2.46, 3.79, 10.14], [1.31, 0.48, 10.31], [6.15, 4.51, 11.05], [4.97, 1.22, 11.16], [4.0, 6.56, 13.56], [2.86, 3.26, 13.66], [6.16, 0.5, 14.42], [6.55, 3.97, 14.52], [4.0, 2.55, 16.88], [4.4, 6.02, 16.99], [0.88, 3.26, 17.74], [8.1, 6.73, 17.85], [5.65, 5.33, 20.26], [4.42, 1.97, 20.43], [2.48, 5.85, 21.09], [1.08, 2.59, 21.04], [5.5, 1.49, 24.39], [6.2, 4.82, 23.64], [2.16, 1.57, 24.14], [2.85, 5.07, 24.17], [2.91, 4.88, 37.64], [7.41, 3.66, 37.82], [4.48, 2.72, 37.69], [6.34, 2.19, 35.91], [1.96, 3.34, 35.91], [4.81, 4.4, 35.96], [2.93, 4.88, 34.11], [7.27, 3.75, 34.13], [4.45, 2.7, 34.13], [6.33, 2.21, 32.36], [1.97, 3.33, 32.36], [4.81, 4.39, 32.36], [2.93, 4.88, 30.6], [7.28, 3.74, 30.59], [4.45, 2.7, 30.59], [6.35, 2.19, 28.8], [1.96, 3.31, 28.8], [4.82, 4.4, 28.79], [2.93, 4.88, 27.13], [7.42, 3.75, 26.91], [4.48, 2.73, 27.05], [2.14, 1.5, 37.64], [6.64, 0.27, 37.82], [5.25, 6.11, 37.69], [7.12, 5.58, 35.91], [2.73, 6.72, 35.91], [4.03, 1.01, 35.96], [2.15, 1.5, 34.11], [6.5, 0.37, 34.13], [5.22, 6.09, 34.13], [7.1, 5.59, 32.36], [2.74, 6.72, 32.36], [4.03, 1.01, 32.36], [2.15, 1.5, 30.61], [6.5, 0.37, 30.59], [5.21, 6.1, 30.59], [7.12, 5.57, 28.86], [2.73, 6.75, 28.79], [4.02, 1.01, 28.76], [2.14, 1.48, 26.98], [6.56, 0.17, 26.91], [5.31, 6.08, 27.04]], "relaxed_positions_A": [[0.98, 1.02, 7.02], [1.37, 4.44, 6.98], [4.62, 1.63, 7.76], [5.12, 5.06, 7.87], [2.46, 3.79, 10.14], [1.31, 0.48, 10.31], [6.15, 4.51, 11.05], [4.97, 1.22, 11.16], [4.0, 6.56, 13.56], [2.86, 3.26, 13.66], [6.16, 0.5, 14.42], [6.55, 3.97, 14.52], [4.0, 2.55, 16.88], [4.4, 6.02, 16.99], [0.88, 3.26, 17.74], [8.1, 6.73, 17.85], [5.62, 5.31, 20.22], [4.42, 1.94, 20.39], [2.47, 5.83, 21.08], [1.1, 2.56, 21.03], [5.51, 1.32, 24.25], [6.17, 4.74, 23.53], [2.2, 1.58, 24.13], [2.9, 5.03, 24.18], [2.91, 4.91, 37.71], [7.42, 3.68, 37.89], [4.49, 2.74, 37.76], [6.35, 2.21, 35.98], [1.96, 3.36, 35.99], [4.81, 4.42, 36.03], [2.93, 4.91, 34.19], [7.27, 3.78, 34.2], [4.45, 2.72, 34.2], [6.34, 2.23, 32.44], [1.97, 3.35, 32.44], [4.81, 4.42, 32.44], [2.92, 4.91, 30.64], [7.29, 3.76, 30.64], [4.45, 2.72, 30.62], [6.36, 2.21, 28.82], [1.96, 3.34, 28.84], [4.82, 4.43, 28.81], [2.89, 4.92, 27.17], [7.4, 3.74, 26.98], [4.47, 2.78, 27.06], [2.14, 1.52, 37.71], [6.64, 0.3, 37.89], [5.26, 6.13, 37.76], [7.12, 5.6, 35.98], [2.74, 6.75, 35.99], [4.04, 1.03, 36.03], [2.16, 1.52, 34.19], [6.5, 0.39, 34.2], [5.23, 6.11, 34.2], [7.11, 5.61, 32.44], [2.74, 6.74, 32.44], [4.04, 1.03, 32.44], [2.15, 1.52, 30.67], [6.52, 0.38, 30.63], [5.23, 6.12, 30.63], [7.13, 5.6, 28.85], [2.75, 6.79, 28.83], [4.02, 1.04, 28.75], [2.13, 1.55, 26.99], [6.61, 0.29, 26.97], [5.24, 6.1, 27.06]], "largest_force_eV_per_A": 0.061}, "notes_on_the_results": {"warnings": ["The comparison with measurements had no search of the whole zone, and took every spin–orbit shift from r²SCAN, so it doesn't test how the edges of TlI are found here."]}, "run_times": ["structure search with the learned potential PET-MAD and D3 (66 atoms): 192 s on 16 vCPUs (AMD EPYC).", "r²SCAN+rVV10 potentials and edges of a bulk crystal in our DFT code (4 atoms): 6 s on 16 vCPUs (AMD EPYC).", "HSE06 band edges of a bulk crystal in our DFT code (4 atoms): 13 s on 16 vCPUs (AMD EPYC).", "r²SCAN+rVV10 relaxation of a slab in our DFT code, 3 runs (24 to 66 atoms): 56 to 820 s each on 16 vCPUs (Intel Xeon).", "r²SCAN+rVV10 single point of a slab in our DFT code, 3 runs (24 to 66 atoms): 34 to 205 s each on 16 vCPUs (Intel Xeon).", "HSE06 band edges of TlI, at listed points and over the zone, in our DFT code (4 atoms): 14 s on 16 vCPUs (Intel Xeon).", "HSE06 band edges of TlI over the zone, without and with spin–orbit coupling, each started from r²SCAN, in our DFT code (4 atoms): 87 s on 16 vCPUs (Intel Xeon)."]}